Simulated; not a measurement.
{"series": "Ordered monolayers: R = octyl; bare tetragonal SrTiO₃(001), SrO-ended; 4.95 molecules per nm²", "what_changes": "the head", "about": "These values are gathered from the members' own records, and the series may have further members that aren't given here. A pair of members is compared in the methods that have both. The methods disagree on it if two put it in opposite orders, each by more than any stated margin, and it's otherwise too close to tell if one is within that margin. Signs are counted likewise. A percentage is null where the mean size is within the margin. Agreement between methods doesn't show that they're right.", "quantities": [{"quantity": "the energy of the equation, per molecule, in eV", "methods_and_checks": ["Plane-wave PAW DFT in VASP 6.6.1, at 0 K with no vibrations. rev-vdW-DF2 relaxed the structures, and r²SCAN+rVV10, optB88-vdW and BEEF-vdW are single points on those. This slab is thin: with four more planes, one layer's change of work function grew by 0.29 eV (12%), and the energy moved by at most 0.05 eV (4%). These calculations missed our marks against measured monolayers, as their changes of work function are off by 69 to 87%, mostly too negative, and their energies are unchecked. A second, harder search of 55 random layers found a packing over 0.1 eV lower for 3 of them, by up to 0.3 eV (16%). It moved their changes of work function, which depend strongly on the packing, by about 0.14 eV (12%) on average, and by up to 1.6 eV."], "members": [{"member": "R–COOH → RCOO* + H*", "rev-vdW-DF2": -2.55, "r²SCAN+rVV10": -2.75, "optB88-vdW": -2.98, "BEEF-vdW": -2.24}, {"member": "R–NH₂ → RNH₂*", "rev-vdW-DF2": -1.32, "r²SCAN+rVV10": -1.39, "optB88-vdW": -1.66, "BEEF-vdW": -1.02}, {"member": "R–OH → RO* + H*", "rev-vdW-DF2": -1.81, "r²SCAN+rVV10": -1.91, "optB88-vdW": -2.16, "BEEF-vdW": -1.5}, {"member": "R–PO(OH)₂ → RPO₃H* + H*", "rev-vdW-DF2": -3.26, "r²SCAN+rVV10": -3.51, "optB88-vdW": -3.7, "BEEF-vdW": -2.77}, {"member": "R–SH → RS* + H*", "note": "Protons moved as it relaxed. In each cell the molecules have given 2 to the face, where by the equation they give 3. The values are of the relaxed structure.", "rev-vdW-DF2": -1.71, "r²SCAN+rVV10": -1.85, "optB88-vdW": -2.05, "BEEF-vdW": -1.4}, {"member": "R–SO₃H → RSO₃* + H*", "rev-vdW-DF2": -3.04, "r²SCAN+rVV10": -3.31, "optB88-vdW": -3.51, "BEEF-vdW": -2.66}], "agreement": {"margin": 0.1, "all methods": {"on_each_member's_sign": {"agree": 6, "disagree": 0}, "on_each_pair's_order": {"agree": 14, "disagree": 0, "too_close_to_tell": 1}}, "r²SCAN+rVV10 against rev-vdW-DF2": {"on_each_member's_sign": {"agree": 6, "disagree": 0}, "on_each_pair's_order": {"agree": 14, "disagree": 0, "too_close_to_tell": 1}, "mean_difference": -0.172, "mean_absolute_difference_as_percent_of_the_mean_size": 7.5, "mean_absolute_difference_in_changes_between_members_as_percent_of_their_mean_size": 10.5}, "optB88-vdW against rev-vdW-DF2": {"on_each_member's_sign": {"agree": 6, "disagree": 0}, "on_each_pair's_order": {"agree": 14, "disagree": 0, "too_close_to_tell": 1}, "mean_difference": -0.395, "mean_absolute_difference_as_percent_of_the_mean_size": 17.3, "mean_absolute_difference_in_changes_between_members_as_percent_of_their_mean_size": 7.1}, "BEEF-vdW against rev-vdW-DF2": {"on_each_member's_sign": {"agree": 6, "disagree": 0}, "on_each_pair's_order": {"agree": 14, "disagree": 0, "too_close_to_tell": 1}, "mean_difference": 0.35, "mean_absolute_difference_as_percent_of_the_mean_size": 15.3, "mean_absolute_difference_in_changes_between_members_as_percent_of_their_mean_size": 8.0}}}, {"quantity": "the change of work function, in eV", "methods_and_checks": ["Plane-wave PAW DFT in VASP 6.6.1, at 0 K with no vibrations. rev-vdW-DF2 relaxed the structures, and r²SCAN+rVV10, optB88-vdW and BEEF-vdW are single points on those. This slab is thin: with four more planes, one layer's change of work function grew by 0.29 eV (12%), and the energy moved by at most 0.05 eV (4%). These calculations missed our marks against measured monolayers, as their changes of work function are off by 69 to 87%, mostly too negative, and their energies are unchecked. A second, harder search of 55 random layers found a packing over 0.1 eV lower for 3 of them, by up to 0.3 eV (16%). It moved their changes of work function, which depend strongly on the packing, by about 0.14 eV (12%) on average, and by up to 1.6 eV."], "members": [{"member": "R–COOH → RCOO* + H*", "rev-vdW-DF2": 1.98, "r²SCAN+rVV10": 2.16, "optB88-vdW": 2.02, "BEEF-vdW": 2.14}, {"member": "R–NH₂ → RNH₂*", "rev-vdW-DF2": -0.54, "r²SCAN+rVV10": -0.46, "optB88-vdW": -0.53, "BEEF-vdW": -0.55}, {"member": "R–OH → RO* + H*", "rev-vdW-DF2": 1.86, "r²SCAN+rVV10": 2.08, "optB88-vdW": 1.89, "BEEF-vdW": 2.0}, {"member": "R–PO(OH)₂ → RPO₃H* + H*", "rev-vdW-DF2": 1.72, "r²SCAN+rVV10": 1.92, "optB88-vdW": 1.76, "BEEF-vdW": 1.88}, {"member": "R–SH → RS* + H*", "note": "Protons moved as it relaxed. In each cell the molecules have given 2 to the face, where by the equation they give 3. The values are of the relaxed structure.", "rev-vdW-DF2": 1.9, "r²SCAN+rVV10": 2.05, "optB88-vdW": 1.94, "BEEF-vdW": 2.01}, {"member": "R–SO₃H → RSO₃* + H*", "rev-vdW-DF2": 1.95, "r²SCAN+rVV10": 2.16, "optB88-vdW": 1.98, "BEEF-vdW": 2.12}], "agreement": {"margin": 0.3, "all methods": {"on_each_member's_sign": {"agree": 6, "disagree": 0}, "on_each_pair's_order": {"agree": 5, "disagree": 0, "too_close_to_tell": 10}}, "r²SCAN+rVV10 against rev-vdW-DF2": {"on_each_member's_sign": {"agree": 6, "disagree": 0}, "on_each_pair's_order": {"agree": 5, "disagree": 0, "too_close_to_tell": 10}, "mean_difference": 0.173, "mean_absolute_difference_as_percent_of_the_mean_size": 10.5, "mean_absolute_difference_in_changes_between_members_as_percent_of_their_mean_size": 6.8}, "optB88-vdW against rev-vdW-DF2": {"on_each_member's_sign": {"agree": 6, "disagree": 0}, "on_each_pair's_order": {"agree": 5, "disagree": 0, "too_close_to_tell": 10}, "mean_difference": 0.0317, "mean_absolute_difference_as_percent_of_the_mean_size": 1.9, "mean_absolute_difference_in_changes_between_members_as_percent_of_their_mean_size": 1.4}, "BEEF-vdW against rev-vdW-DF2": {"on_each_member's_sign": {"agree": 6, "disagree": 0}, "on_each_pair's_order": {"agree": 5, "disagree": 0, "too_close_to_tell": 10}, "mean_difference": 0.122, "mean_absolute_difference_as_percent_of_the_mean_size": 7.5, "mean_absolute_difference_in_changes_between_members_as_percent_of_their_mean_size": 8.0}}}]}